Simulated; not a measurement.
{"series": "Adsorption of the fluorocarbons on hydroxylated α-Al₂O₃(0001), with 15.3 bridging OH per nm²", "what_changes": "the carbon frame", "about": "These values are gathered from the members' own records, and the series may have further members that aren't given here. A pair of members is compared in the methods that have both. The methods disagree on it if two put it in opposite orders, each by more than any stated margin, and it's otherwise too close to tell if one is within that margin. Signs are counted likewise. A percentage is null where the mean size is within the margin. Agreement between methods doesn't show that they're right.", "quantities": [{"quantity": "adsorption energy, in eV", "methods_and_checks": ["Plane-wave PAW DFT, with one adsorbate in a periodic slab's cell. A learned potential proposed the poses, r²SCAN+rVV10 relaxed the best, and the other functionals took its lowest structure, which they relaxed again on metals and left as it was elsewhere, so another form may be lower in them. Each value is for the lowest structure found in which the adsorbate stays whole, counted from the clean slab and the free adsorbate, and is negative for binding. A member that reacted in every start, or in effect in its lowest structure, is missing. Reactions weren't searched for and no barrier was calculated, so a member with no remark on a lower product may be only metastable too. Members can also differ in their cell, as each one's coverage shows, and unlike surfaces in their slab's thickness and in how fully they're ended."], "members": [{"member": "CF4", "note": "0.7 per nm²; no bond to the surface; its class is unchecked against measurements", "r²SCAN+rVV10": -0.28, "rev-vdW-DF2": -0.2, "RPBE-D3": -0.19, "HSE06-D3": -0.2, "ωB97M-V": -0.27}, {"member": "C2F4", "note": "0.7 per nm²; no bond to the surface; its class is unchecked against measurements", "r²SCAN+rVV10": -0.48, "rev-vdW-DF2": -0.37, "RPBE-D3": -0.35, "HSE06-D3": -0.41, "ωB97M-V": -0.47}, {"member": "C2F6", "note": "0.7 per nm²; no bond to the surface; its class is unchecked against measurements", "r²SCAN+rVV10": -0.3, "rev-vdW-DF2": -0.21, "RPBE-D3": -0.21, "HSE06-D3": -0.23, "ωB97M-V": -0.29}, {"member": "C4F6", "note": "0.7 per nm²; hydrogen-bonded; its class is unchecked against measurements", "r²SCAN+rVV10": -0.7, "rev-vdW-DF2": -0.52, "RPBE-D3": -0.52, "HSE06-D3": -0.57, "ωB97M-V": -0.67}, {"member": "C4F8", "note": "0.7 per nm²; hydrogen-bonded; its class is unchecked against measurements", "r²SCAN+rVV10": -0.46, "rev-vdW-DF2": -0.34, "RPBE-D3": -0.32, "HSE06-D3": -0.36, "ωB97M-V": -0.46}], "agreement": {"margin": 0.05, "all methods": {"on_each_member's_sign": {"agree": 5, "disagree": 0}, "on_each_pair's_order": {"agree": 8, "disagree": 0, "too_close_to_tell": 2}}, "rev-vdW-DF2 against r²SCAN+rVV10": {"on_each_member's_sign": {"agree": 5, "disagree": 0}, "on_each_pair's_order": {"agree": 8, "disagree": 0, "too_close_to_tell": 2}, "mean_difference": 0.116, "mean_absolute_difference_as_percent_of_the_mean_size": 26.1, "mean_absolute_difference_in_changes_between_members_as_percent_of_their_mean_size": 22.5}, "RPBE-D3 against r²SCAN+rVV10": {"on_each_member's_sign": {"agree": 5, "disagree": 0}, "on_each_pair's_order": {"agree": 8, "disagree": 0, "too_close_to_tell": 2}, "mean_difference": 0.126, "mean_absolute_difference_as_percent_of_the_mean_size": 28.4, "mean_absolute_difference_in_changes_between_members_as_percent_of_their_mean_size": 22.5}, "HSE06-D3 against r²SCAN+rVV10": {"on_each_member's_sign": {"agree": 5, "disagree": 0}, "on_each_pair's_order": {"agree": 8, "disagree": 0, "too_close_to_tell": 2}, "mean_difference": 0.09, "mean_absolute_difference_as_percent_of_the_mean_size": 20.3, "mean_absolute_difference_in_changes_between_members_as_percent_of_their_mean_size": 14.7}, "ωB97M-V against r²SCAN+rVV10": {"on_each_member's_sign": {"agree": 5, "disagree": 0}, "on_each_pair's_order": {"agree": 8, "disagree": 0, "too_close_to_tell": 2}, "mean_difference": 0.012, "mean_absolute_difference_as_percent_of_the_mean_size": 2.7, "mean_absolute_difference_in_changes_between_members_as_percent_of_their_mean_size": 5.9}}}]}